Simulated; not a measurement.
{"what": "One Ar atom of 50 eV hits Mo(110), with half a layer of O in threefold hollows (2×1), along the normal, as an ion from a plasma would", "aimed_at": "point 2 of an evenly scattered sequence", "series": "Other records change one of the energy, the projectile, the angle, the aim and the surface.", "method": "Born–Oppenheimer dynamics on r²SCAN forces from plane-wave PAW DFT in VASP, at a cutoff of 400 eV, with the PAW files Mo_sv_GW, O_GW_new and Ar_GW, the Γ point, Gaussian smearing of 0.2 eV and no dipole correction. Our script moved the atoms by velocity Verlet, with a varying time step. The slab was relaxed in r²SCAN, to forces of 0.03 eV/Å, and starts at rest, with no thermal or zero-point motion. The Ar arrives as a neutral atom with 50 eV far from the surface, and stands for an ion that has been neutralised on its way in. The atoms at the slab's back are on weak springs, with friction and a mass of at least 16 daltons, so that they take up the shock as a deep solid would. Atoms over 5.4 Å to the side of the first contact have a weaker friction, which takes up what would have spread sideways, unless the projectile has touched them or they're off their sites. Spin-polarised states are tried as atoms come loose, but only for H and for those with two or more unpaired electrons when free, and not always for fast ones, which can be taken out from 1 Å beyond a bond's length. If a trial's state is lower, and the atom or group that gains the moment is loose, that gets the difference back as motion, having been pulled back by too high a state. Otherwise the difference is lost. Whatever comes clear of the slab is taken out of the cell, and its energy is corrected for the rest of its way by calculating it and the slab apart. The run ends 60 fs after the last atom had 1 eV or was on its way out, or at a limit of time or steps. It goes on for up to 510 fs after the hardest collision while a halogen, or a projectile heavier than He, is driven in and most of the energy is potential, since it may then rebound. If a bond has changed, an atom other than H is over 2 Å from its place, or the slab has gained or lost an atom, it's then relaxed with its back held, which is a sudden quench.", "surface": "The slab was cut from the bulk crystal, with 4 atomic layers. The lowest 2 are held at the bulk's places. The pattern of O is borrowed from W(110). For this impact it was repeated sideways, to 1.62 times the area and thickened by 2.2 Å of its crystal. The cell is Mo₁₃₀O₁₃, over 182 Å², and 10.0 Å thick. Here only 26 atoms count as its back, and the rest are free.", "known_errors": "This is one trajectory, and no yield or mean. The first collision changes smoothly with the aim and the energy, but what leaves and what damage stays can change wholly with a shift of a few tenths of an Å, as a real surface's vibrations would bring. The surface is undamaged, where one under a plasma is soon disordered. The electrons stay in their ground state, so an ion's neutralisation energy and any heating of the electrons are left out. Along the part of its path that lies no more than 1 Å outside the slab, Lindhard and Scharff's formula puts the projectile's loss to them at 1.5 eV (3% of its energy), which is only a rough guide for so slow an atom. The usual cells' sizes and frictions were tested with the learned potential NEP89 and a ZBL repulsion, on 780 impacts of Ar at 25 to 75 eV on 13 surfaces, against cells of about 800 to 1,500 atoms, which for the amorphous ones were wider but no deeper. The projectile's fate was the same in 97%, and the energy that it kept differed by a mean 0.4% of the impact's. Where either cell lost an atom off its top, both lost as many in about 70%. The counts of broken bonds differed by 28% of their mean. This sort of impact hasn't been checked against measurements.", "depths": "Depths count down from the host's top, which is the highest atom of its own elements in the slab at rest, outside any loose molecule, and are negative above that. Bonds are judged by distance.", "first_atoms_near_the_line_of_flight_in_r²SCAN": [{"atom": "O", "depth_Å": -1.12, "off_the_line_by_Å": 0.72, "bonded_to": "3 Mo", "its_shortest_bond_Å": 2.03, "Bader_charge_e": -1.08}, {"atom": "Mo", "depth_Å": 0.08, "off_the_line_by_Å": 0.97, "bonded_to": "10 Mo and 1 O", "its_shortest_bond_Å": 2.03, "Bader_charge_e": 0.36}, {"atom": "Mo", "depth_Å": 2.22, "off_the_line_by_Å": 0.63, "bonded_to": "14 Mo", "its_shortest_bond_Å": 2.66, "Bader_charge_e": 0.06}, {"atom": "Mo", "depth_Å": 4.49, "off_the_line_by_Å": 0.96, "bonded_to": "14 Mo", "its_shortest_bond_Å": 2.71, "Bader_charge_e": 0.01}], "outcome_in_r²SCAN": "The Ar is reflected, and keeps 7.06 eV (14.1% of its energy). Nothing else leaves within 427 fs. Once relaxed, atoms of the slab that have moved by over 1 Å: 1 O (it began 1.1 Å above the host's top). The furthest move is 1.94 Å. Bonds between its remaining atoms that are broken: 1 Mo–O. New ones: 1 Mo–O (2.01 Å).", "the_trajectory_in_r²SCAN": {"fs": 427, "steps": 172, "the_projectile's_greatest_depth_Å": -1.08, "its_closest_approaches_Å": {"Mo": 1.52, "O": 1.38}, "what_came_clear": [{"what": "Ar", "through": "the top", "clear_after_fs": 101, "kinetic_energy_far_away_eV": 7.06, "degrees_from_the_normal": 26, "turned_by_degrees": 154, "cost_of_the_rest_of_its_way_when_taken_out_eV": 0.02}], "greatest_kinetic_energy_of_one_of_the_slab's_atoms_eV": {"Mo": {"in_the_trajectory": 17.11, "from_a_head-on_collision_of_two_free_atoms": 41.51}, "O": {"in_the_trajectory": 8.83, "from_a_head-on_collision_of_two_free_atoms": 40.84}}, "where_the_energy_is_at_the_end_eV": {"the_motion_of_all_that_left": 7.06, "the_motion_of_all_that_stayed": 8.07, "potential_energy": 8.03, "taken_up_by_friction": 26.98, "lost_by_the_total's_error": -0.14}, "some_steps": {"columns": ["fs", "the projectile's depth, Å", "its kinetic energy, eV", "its nearest atom, Å", "the slab's kinetic energy, eV", "the potential energy, eV"], "rows": [[0.8, -4.34, 50.01, "O 3.30", 0.0, -0.02], [5.0, -3.69, 49.84, "O 2.67", 0.0, 0.13], [9.2, -3.04, 48.28, "O 2.06", 0.03, 1.65], [13.6, -2.39, 40.77, "O 1.56", 1.02, 8.17], [18.5, -1.76, 28.04, "O 1.39", 6.22, 15.7], [26.0, -1.14, 4.97, "Mo 1.52", 12.73, 32.42], [41.2, -1.47, 6.67, "O 2.34", 30.57, 12.78], [52.5, -1.98, 6.73, "O 2.31", 20.96, 22.43], [63.0, -2.51, 6.92, "O 2.56", 23.53, 19.56], [85.4, -3.67, 7.08, "O 3.27", 20.43, 21.93], [96.5, -4.25, 7.08, "O 3.78", 14.38, 27.01], [137.5, null, null, null, 10.87, 21.96], [387.8, null, null, null, 7.24, 9.98]]}}, "the_hardest_collision": {"about": "The step with the greatest force on the projectile, before anything had left. Its potential energy counts from the slab at rest and the projectile far away, and is a single point in each method on r²SCAN's structures. ", "fs": 26.0, "depth_Å": -1.14, "nearest_atom": "Mo", "distance_Å": 1.52, "r²SCAN_force_eV_per_Å": 66.0, "the_projectile's_kinetic_energy_eV": 4.97, "potential_energy_eV": {"r²SCAN": 32.42, "r²SCAN+rVV10": 32.19, "PBEsol": 30.85, "RPBE": 33.15}, "the_methods'_spread": "2.30 eV, which is 5% of the impact's energy"}, "afterwards": {"about": "The slab was relaxed in r²SCAN to forces of 0.05 eV/Å, which can leave a few tenths of an eV of strain. The lasting energy is that of this slab, and of each atom or group that was taken out, relaxed and at rest, over the untouched slab's and the free projectile's. The other methods' are single points on r²SCAN's structures. One k-point couples the damage to its periodic images, so each method's value includes +0.10 eV, by which a shifted 2×2 mesh changes r²SCAN's on the same structures.", "lasting_energy_eV (negative is downhill)": {"r²SCAN": 0.58, "r²SCAN+rVV10": 0.58, "PBEsol": 0.5, "RPBE": 0.52}, "methods_on_its_sign": "they agree", "starting_places_with_no_like_atom_within_1_Å": "1 O", "the_furthest_moves_of_over_1_Å": ["O from 0.69 0.19 1.12 to 2.46 0.97 1.17"]}, "starting_structure": {"about": "36 atoms at and beneath the first contact, relaxed in r²SCAN. All places are in Cartesian Å, with x and y from the aim, and z from the host's top. The line of flight crosses x = y = 0 at z = 3.11.", "cell": [[-9.076, 10.268, 0.0], [-6.353, -12.835, 0.0], [0.0, 0.0, 24.0]], "atoms": ["O 0.69 0.19 1.12", "O -0.22 2.75 1.12", "O 1.60 -2.38 1.12", "O -3.84 -2.38 1.12", "O -4.76 0.18 1.12", "O -1.12 5.32 1.12", "Mo 1.22 1.81 0.00", "Mo 2.13 -0.76 0.00", "Mo -3.31 -0.76 0.00", "Mo -2.41 -3.33 0.00", "Mo 0.32 4.37 0.00", "Mo 3.04 -3.33 0.00", "Mo -4.22 1.81 0.00", "Mo -0.72 -0.65 -0.08", "Mo -1.63 1.91 -0.08", "Mo 0.18 -3.22 -0.08", "Mo 3.81 1.91 -0.08", "Mo 4.72 -0.66 -0.08", "Mo -2.54 4.48 -0.08", "Mo 2.91 4.48 -0.08", "Mo 0.28 0.56 -2.22", "Mo 1.19 -2.00 -2.22", "Mo -0.63 3.13 -2.22", "Mo -4.26 -2.00 -2.22", "Mo 2.10 -4.57 -2.22", "Mo -2.45 0.58 -2.27", "Mo -1.55 -1.99 -2.27", "Mo 2.99 0.58 -2.27", "Mo 2.08 3.14 -2.27", "Mo 3.90 -1.99 -2.27", "Mo -0.64 -4.56 -2.27", "Mo -3.36 3.14 -2.27", "Mo -0.61 -0.74 -4.49", "Mo -1.52 1.83 -4.49", "Mo 1.19 1.85 -4.49", "Mo 2.10 -0.72 -4.49"]}, "run_times": ["r²SCAN relaxation in VASP (143 atoms): 10,318 s on 32 vCPUs (AMD EPYC).", "single points of a free atom or molecule in VASP, in several spin states (r²SCAN) (1 atoms): 32 s on 16 vCPUs (AMD EPYC).", "a leg of a r²SCAN trajectory in VASP, 6 runs (144 atoms): 4,008 to 12,439 s each on 32 vCPUs (AMD EPYC, Intel Xeon).", "single points in VASP (r²SCAN, r²SCAN+rVV10, PBEsol, RPBE), 3 runs (143 to 144 atoms): 1,731 to 2,980 s each on 32 vCPUs (AMD EPYC, Intel Xeon).", "single points of a free atom or molecule in VASP, in several spin states (r²SCAN, r²SCAN+rVV10, PBEsol, RPBE) (1 atoms): 54 s on 16 vCPUs (AMD EPYC).", "r²SCAN relaxation in VASP, after an impact (143 atoms): 2,535 s on 32 vCPUs (AMD EPYC).", "single point in VASP (r²SCAN), 2 runs (143 atoms): 4,454 to 4,682 s each on 32 vCPUs (AMD EPYC).", "r²SCAN single point in VASP, with Bader's charges by critic2 (143 atoms): 1,373 s on 32 vCPUs (Intel Xeon)."]}